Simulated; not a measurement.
{"reaction": "CoCl2 + Si2H6 → CoHCl + SiH3SiH2Cl", "what": "Exchange of ligands in the gas: Cl on Co changes places with H on the Si of Si2H6.", "about": "One reaction of two uncharged molecules in the gas. The first is a precursor for atomic layer or chemical vapour deposition, a fragment of one or the product of its earlier exchanges, and the other a co-reactant, etchant, by-product or radical that it may meet. Such reactions run where doses overlap, and are only analogues of those on a surface. The reaction was listed by rule, so the same pair may react faster in another way, and its molecules may never have been made. Each is taken as a monomer, though some, such as BH3 and many of Al's, dimerise. Formulas show which atoms are joined, and no multiple bonds.", "method": {"program": "PySCF 2.15.1, in Gaussian basis sets with density fitting. Elements beyond Kr have scalar-relativistic core potentials, and lighter ones no relativity.", "search": "The learned potential OrbMol-v2 searched each molecule's shapes, conformers and spins. It sought the path from random guesses with the bonds half made, and by drawing the free molecules together, and followed each saddle down on both sides. Isomers of one complex are taken to interconvert freely.", "structures": "The lowest few forms of each molecule and the lowest path's saddles were relaxed in ωB97X-D3(BJ), in def2-TZVP with def2-SVP on C and H. So were that path's intermediates, and the reactants' complex and the deepest one where the potential binds them by over 34 kJ/mol, in one whole spin. That functional also gave the harmonic vibrations (by finite differences), the dipoles, the Mayer bond orders and the Hirshfeld charges, whose free atoms are spherical, spin-restricted Hartree–Fock ones.", "energies": "Single points on those structures in def2-TZVPD, with no counterpoise correction. ωB97M-V is the main method, and each molecule has the spin that is lowest in it. Open shells are unrestricted, and so is a singlet saddle, pair's complex or molecule with a partly filled d shell, where ωB97X-D3(BJ) finds that lower. Those states were tested for stability only in that functional, from which the others start. The d⁰ molecules of Cr, Ru and Os were tested too, unless a doubt says otherwise, but are taken as open shells only where all four functionals prefer that by 8 kJ/mol or more, since exact exchange favours it. Other singlet molecules are restricted and untested. r²SCAN has no exact exchange, and usually puts barriers too low. Spin–orbit coupling is left out, but for the levels of free O, OH and halogen atoms, which are from separate first-order PBE0 runs in our DFT code.", "CCSD(T)": "On restricted Hartree–Fock orbitals with a frozen core, in def2-TZVPP, plus MP2's change on going to def2-QZVPP. It isn't extrapolated to a complete basis. Transition metals' outer s and p shells, and the d shells of Ga to Br and In to I, are correlated in these valence bases with no counterpoise correction, which overbinds their saddles and complexes (by up to 26 kJ/mol, or 39%, in a few tests in MP2).", "thermal_terms": "Ideal gases at 1 bar, of rigid rotors with unscaled harmonic vibrations, each in one conformer. The entropy of modes under about 100 cm⁻¹ is damped by Grimme's formula. All the methods share these terms.", "rates": "Transition-state theory from the free reactants over each saddle, with Eckart's tunnelling. That is in series with their meeting, as hard spheres 5 Å across, and with the products' parting, by detailed balance with such a meeting (or for a single product, with its falling apart at kT/h). They're forward rates, in the limit of high pressure, with any complex in a steady state. An error of 10 kJ/mol changes one eightfold at 300 °C. The shared entropies' error can be tenfold too, and isn't in the spread."}, "known_errors": ["Against measurements on small molecules, ωB97M-V missed three of our five marks. Its reaction enthalpies are off by 7 kJ/mol on average (8%) in 27 cases with no transition metal, which passed, and by 20 (24%) in 14 with one, which missed. Its 16 rates of abstraction are off threefold on average, which passed. Its 12 other rates are off twentyfold, and their changes between like cases by 106%, which missed. The worst are its only two of transition metals: Ti(NMe2)4 with NH3 is ten million times too slow, for no known reason, and Fe(CO)4 with H2, which changes spin, 20,000 times too fast. Its 20 activation energies are off by 7 kJ/mol (42%), which missed. In that order CCSD(T), which lacks that Ti case, is off by 6%, 16%, elevenfold, eightfold and 21%. Four more cases have no calculated rate. Nearly all the rates are of silanes and germanes, and none is of Mo, W, Ru, Rh or Ir, nor of an exchange between centres, a silylation, an addition to an oxo or a transfer of O.", "In 47 random cases with a rate, most of them small, a separate search from other random starts gave one over ten times higher in 1 (2%), by 300,000 times, and over ten times lower in 2.", "DFT refines only the potential's lowest saddle for a stage, unless that fails. "], "molecules": {"CoCl2": {"spin": "quartet", "reacting_bonds": ["Co–Cl 2.09 Å, order 1.13"], "charges_e": ["Co +0.44"], "dipole_D": 0.0, "symmetry_number": 2}, "Si2H6": {"spin": "singlet", "reacting_bonds": ["Si–H 1.49 Å, order 0.95"], "charges_e": ["Si +0.20"], "dipole_D": 0.0, "symmetry_number": 6}, "CoHCl": {"spin": "quartet", "reacting_bonds": ["Co–H 1.57 Å, order 0.96"], "charges_e": ["Co +0.47"], "dipole_D": 1.79, "symmetry_number": 1}, "SiH3SiH2Cl": {"spin": "singlet", "reacting_bonds": ["Si–Cl 2.06 Å, order 1.11"], "charges_e": ["Si +0.25"], "dipole_D": 1.44, "symmetry_number": 1}}, "reaction_enthalpy_at_298_K_kJ_mol": {"ωB97M-V": 70.2, "PW6B95-D3(BJ)": 72.0, "PBE0-D3(BJ)": 68.2, "r²SCAN-D4": 81.8, "CCSD(T)": 73.5, "range": "13.6 kJ/mol, 19% of their mean size", "signs": "agree"}, "of_which_zero_point_kJ_mol": -3.3, "reaction_entropy_at_298_K_J_mol_K": 20.8, "ωB97M-V_reaction_free_energy_at_1_bar_kJ_mol": {"100 °C": 62.1, "200 °C": 59.4, "300 °C": 56.6, "400 °C": 53.7}, "paths": [{"whole_spin": "quartet", "tries": 240, "path": "The lowest found. A lower one may exist.", "stages": [{"saddle_between": "the reactants' complex and the products' complex, by descents in DFT", "imaginary_mode_cm-1": "228i", "enthalpy_over_the_free_reactants_at_298_K_kJ_mol": {"ωB97M-V": 55.1, "PW6B95-D3(BJ)": 37.5, "PBE0-D3(BJ)": 36.9, "r²SCAN-D4": 30.8, "CCSD(T)": 46.6, "range": "24.3 kJ/mol, 59% of their mean size", "signs": "agree"}, "of_which_zero_point_kJ_mol": 4.8, "entropy_at_298_K_J_mol_K": -149.6, "parting": ["Co–Cl 2.34 Å, order 0.50", "Si–H 1.77 Å, order 0.44"], "forming": ["Co–H 1.67 Å, order 0.48", "Si–Cl 2.28 Å, order 0.72"], "other_bonds_between_the_two": ["Co–Si 2.70 Å, order 0.27", "Co–H 1.86 Å, order 0.24", "Co–Si 2.65 Å, order 0.28"], "charge_on_the_first_reactants_atoms_e": -0.11, "spin_on_them": 2.8, "structure_Å": "Co 0.00 0.00 0.00; Cl -0.14 -1.49 1.53; Cl -0.67 -0.06 -2.24; Si 1.87 1.84 -0.63; H 3.06 1.78 -1.51; H 1.81 0.43 0.00; H 2.07 2.75 0.53; Si -0.23 2.09 -1.62; H -1.03 3.26 -1.18; H -0.82 1.46 -0.08; H -0.02 2.37 -3.07"}], "lowest_complexes_found": [{"what": "the reactants' complex", "enthalpy_over_the_free_reactants_at_298_K_kJ_mol": {"ωB97M-V": -33.1, "PW6B95-D3(BJ)": -44.2, "PBE0-D3(BJ)": -44.0, "r²SCAN-D4": -47.8, "range": "14.7 kJ/mol, 35% of their mean size", "signs": "agree"}, "entropy_at_298_K_J_mol_K": -139.0, "parting": ["Co–Cl 2.18 Å, order 0.89", "Si–H 1.52 Å, order 0.75"], "forming": ["Co–H 1.93 Å, order 0.21", "Si–Cl 3.36 Å, order 0.04"], "other_bonds_between_the_two": ["Co–Si 2.75 Å, order 0.23", "Co–Si 2.75 Å, order 0.23", "Co–H 1.93 Å, order 0.21"], "charge_on_the_first_reactants_atoms_e": -0.25, "spin_on_them": 2.88}]}], "rates": {"°C": [100, 200, 300, 400], "log10_rate_constant_cm3_per_molecule_and_s": {"ωB97M-V": [-22.0, -20.2, -19.0, -18.1], "PW6B95-D3(BJ)": [-19.5, -18.2, -17.4, -16.7], "PBE0-D3(BJ)": [-19.4, -18.2, -17.3, -16.7], "r²SCAN-D4": [-19.8, -17.7, -16.8, -16.2], "CCSD(T)": [-20.8, -19.2, -18.2, -17.4], "range": [2.6, 2.5, 2.2, 1.9]}, "ωB97M-V_log10_chance_per_collision": [-12.5, -10.7, -9.6, -8.8], "ωB97M-V_limited_at_300_°C_by": "a saddle", "ωB97M-V_tunnelling_factor_at_the_highest_saddle": [1.0, 1.0, 1.0, 1.0]}, "run_times": ["search over shapes, conformers and spins, with the learned potential OrbMol-v2, 4 runs (3 to 8 atoms): 10 to 16 s each on 4 vCPUs (AMD EPYC, Intel Xeon).", "ωB97X-D3(BJ) relaxations and vibrations, and single points in four functionals, in PySCF, 2 runs (3 atoms): 158 to 1,022 s each on 16 vCPUs (AMD EPYC).", "ωB97X-D3(BJ) relaxations and vibrations, and single points in four functionals, in PySCF, 2 runs (8 atoms): 60 to 114 s each on 4 vCPUs (AMD EPYC, Intel Xeon).", "search for a reaction's path, with the learned potential OrbMol-v2, 2 runs (11 atoms): 312 to 435 s each on 16 vCPUs (AMD EPYC).", "ωB97X-D3(BJ) saddle search and vibrations, and single points in four functionals, in PySCF (11 atoms): 2,932 s on 8 vCPUs (Intel Xeon).", "ωB97X-D3(BJ) relaxation of a complex, its vibrations, and single points in four functionals, in PySCF (11 atoms): 1,177 s on 8 vCPUs (AMD EPYC).", "CCSD(T) in a triple-zeta basis, and MP2 in that and a quadruple-zeta one, in PySCF (11 atoms): 6,794 s on 16 vCPUs (AMD EPYC).", "CCSD(T) in a triple-zeta basis, and MP2 in that and a quadruple-zeta one, in PySCF (3 atoms): 379 s on 8 vCPUs (AMD EPYC).", "CCSD(T) in a triple-zeta basis, and MP2 in that and a quadruple-zeta one, in PySCF, 3 runs (3 to 8 atoms): 59 to 179 s each on 4 vCPUs (AMD EPYC, Intel Xeon)."]}